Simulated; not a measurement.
{"material": "F-43m ScNiBi(110) on Cmce KO(010)", "family": "junctions of semiconductors and insulators", "design": {"substrate": "KO", "film": "ScNiBi", "fit": 1}, "method": "One abrupt interface between two stoichiometric slabs in vacuum, at 0 K, with the film strained to the substrate. Indices are on the axes of each space group's standard setting. Each crystal was relaxed beforehand in r²SCAN+rVV10 in VASP. The learned potential PET-MAD ranked its faces and endings, and with D3 chose the arrangement, and but for magnetic metals and some other magnets set the film's thinning and inner displacements and each slab's far face, which DFT holds as they are. r²SCAN+rVV10 in our DFT code (PAW, 480 eV, dipole correction) relaxed up to 6 Å on each side of the interface, and the same atoms of each slab alone, for up to three pairs of endings. The values are those of the pair with the highest work of separation less the cost of its two cuts, which is the potential's less what the bare slabs gain in DFT. Band edges are those of the unstrained bulk crystals in HSE06, plus any spin–orbit shift from r²SCAN in VASP, lined up by the atoms' potentials in each slab's middle, and followed to the interface along any field there.", "check_against_measurements": {"summary": "The valence offsets were compared with published measurements on 103 pairs, whatever face was measured, and the conduction offsets on 40, many of them derived from measured gaps. They were 0.91 and 0.93 eV off (root mean square). Half of the valence offsets were within 0.38 eV, but 19 missed by over 1 eV, and the worst by 3.9 eV. Sorted afterwards, those with a face that is said to be made neutral by a partly filled plane, or with a warning of a field, did no better than predicting no change, and those with a gap of over 6 eV were about 1.2 eV off. The work and the dipole are unchecked. About a fifth of the library was added after this comparison: most of its magnets, ordered alloys and semimetals, every crystal of over 24 atoms, and those with Pr, Nd or a noble gas.", "properties": {"valence offset": {"bar": "missed, with a mean error in a change of 0.92 eV, against a bar of 0.35 and 1.76 for predicting no change", "least_change_taken_as_resolved": "0.95 eV"}, "conduction offset": {"bar": "missed, with a mean error in a change of 0.70 eV, against a bar of 0.35 and 1.42 for predicting no change", "least_change_taken_as_resolved": "0.95 eV"}}}, "known_limit": "Our DFT code often warns that a k-mesh, which is shifted off Γ, lacks the crystal's symmetry. For 107 bulk crystals with that warning, the HSE06 gaps were within 0.1 eV of VASP's. Its effect on the slabs is untested.", "warnings": ["Spin–orbit coupling may close or invert ScNiBi's gap, which these edges don't allow for, so they may be out by a few tenths of an eV.", "Nothing tests how far the two crystals would react in time, or whether this interface could be grown. Other faces, endings or oxygen contents can give very different values."], "caution": "Some of these results are doubtful; see the notes after them.", "substrate": {"formula": "KO", "space_group": "Cmce", "lattice_lengths_A": [6.664, 6.911, 6.423], "face": "(010)", "cells_in_the_ending": 1, "outer_planes_before_relaxing": "K₂, O₂ at 0.5 Å, O₂ at 1.7 Å, K₂ at 2.2 Å", "on_the_relaxed_bare_face": "each element's outermost atom lies at a depth of 0.0 Å for K and 0.3 Å for O", "hse06_gap_eV": 4.24, "r2scan_rvv10_gap_without_spin_orbit_coupling_eV": 2.93, "spin_orbit_coupling_included": false, "bare_ionisation_energy_eV": 3.51, "bare_electron_affinity_eV": -0.72}, "film": {"formula": "ScNiBi", "space_group": "F-43m", "lattice_lengths_A": [6.195, 6.195, 6.195], "face": "(110)", "cells_in_the_ending": 1, "outer_planes_before_relaxing": "ScNiBi, ScNiBi at 2.2 Å", "on_the_relaxed_bare_face": "each element's outermost atom lies at a depth of 0.0 Å for Bi, 0.3 Å for Sc and 0.4 Å for Ni", "note": "The lattice lengths are the unstrained crystal's, and the bare levels the strained film's.", "hse06_gap_eV": 0.2, "r2scan_rvv10_gap_without_spin_orbit_coupling_eV": 0.26, "spin_orbit_coupling_included": true, "bare_ionisation_energy_eV": 3.85, "bare_electron_affinity_eV": 3.65}, "fit": "3 cells of ScNiBi(110) on 2 of KO(010), with [001] along [001], in 85.6 Å² and 195 atoms; the film is strained by +3.7% and +1.4% in the plane and −1.6% along its normal", "values": {"valence_offset_eV": 3.0, "conduction_offset_eV": -1.04, "work_of_separation_J_per_m2": 0.61, "shortest_distance_across_A": 2.0, "interface_dipole_eV": 3.33, "alignment": "straddling (type I), with the lower conduction edge in ScNiBi and the higher valence edge in ScNiBi"}, "standard_errors": {}, "definitions": {"valence_offset_eV": "The film's valence edge less the substrate's.", "conduction_offset_eV": "The film's conduction edge less the substrate's.", "work_of_separation_J_per_m2": "The energy to part the interface into two relaxed slabs, with the film still strained.", "shortest_distance_across_A": "The shortest distance between an atom of the substrate and one of the film.", "interface_dipole_eV": "How far joining raises the film's levels against the substrate's, from where a common vacuum level puts them."}, "search": ["the learned potential PET-MAD, with D3's dispersion, relaxed 32 placings, and has a work of separation of 0.68 J/m² for this one", "KO ends, before relaxing and in one cell of its face, in K₂, O₂ at 0.5 Å, O₂ at 1.7 Å, K₂ at 2.2 Å", "ScNiBi ends, before relaxing and in one cell of its face, in ScNiBi, ScNiBi at 2.2 Å"], "other_endings": [], "bonding": "shortest distance across 2.00 Å (Sc–O, the film's atom first); contacts within 1.17 times their covalent radii and 0.7 Å of both atoms' shortest: Sc–O 2.3 per nm² at 2.00–2.03 Å, Ni–K 3.5 per nm² at 2.96–3.08 Å, Bi–K 5.8 per nm² at 3.17–3.57 Å, Sc–K 1.2 per nm² at 3.70 Å", "structure": {"cell_A": [[6.424, 0.0, 0.0], [0.0, 13.327, 0.0], [0.0, 0.0, 57.6]], "symbols": "K K O O O O K K K K O O O O K K K K O O O O K K K K O O O O K K K K O O O O K K K K O O O O K K K K O O O O K K K K O O O O K K K K O O O O K K K K O O O O K K K K O O O O K K K K O O O O K K Sc Ni Bi Sc Ni Bi Sc Ni Bi Sc Ni Bi Sc Ni Bi Sc Ni Bi Sc Ni Bi Sc Ni Bi Sc Ni Bi Sc Ni Bi Sc Ni Bi Sc Ni Bi Sc Ni Bi Sc Ni Bi Sc Ni Bi Sc Ni Bi Sc Ni Bi Sc Ni Bi Sc Ni Bi Sc Ni Bi Sc Ni Bi Sc Ni Bi Sc Ni Bi Sc Ni Bi Sc Ni Bi Sc Ni Bi Sc Ni Bi Sc Ni Bi Sc Ni Bi Sc Ni Bi Sc Ni Bi Sc Ni Bi Sc Ni Bi", "substrate_atoms": 96, "positions_from_the_learned_potential_A": [[4.82, 1.67, 7.06], [4.81, 5.01, 7.06], [0.31, 0.0, 7.42], [2.9, 3.34, 7.42], [5.89, 0.0, 8.68], [3.75, 3.33, 8.68], [1.61, 5.01, 9.02], [1.6, 1.67, 9.02], [4.82, 5.0, 10.43], [4.81, 1.67, 10.43], [0.44, 3.33, 10.84], [2.77, 13.33, 10.84], [5.98, 3.33, 12.07], [3.66, 0.0, 12.07], [1.61, 1.67, 12.55], [1.61, 5.0, 12.55], [4.82, 1.67, 13.81], [4.82, 5.0, 13.81], [0.44, 0.0, 14.29], [2.77, 3.33, 14.29], [5.98, 0.0, 15.52], [3.66, 3.33, 15.52], [1.61, 5.0, 16.01], [1.61, 1.67, 16.01], [4.82, 5.0, 17.26], [4.82, 1.67, 17.26], [0.44, 3.33, 17.75], [2.77, 0.0, 17.75], [5.98, 3.33, 18.98], [3.66, 0.0, 18.98], [1.61, 1.67, 19.46], [1.61, 5.0, 19.46], [4.82, 1.67, 20.72], [4.82, 5.0, 20.72], [0.44, 0.0, 21.2], [2.77, 3.33, 21.2], [5.99, 13.29, 22.43], [3.61, 3.36, 22.47], [1.59, 5.03, 22.82], [1.51, 1.74, 22.73], [4.76, 5.04, 24.14], [5.03, 1.59, 24.08], [0.33, 3.36, 25.02], [2.81, 0.28, 24.22], [6.13, 2.92, 26.28], [3.53, 0.15, 25.54], [2.69, 2.48, 25.66], [1.36, 5.54, 26.12], [4.82, 8.34, 7.06], [4.81, 11.67, 7.06], [0.31, 6.67, 7.42], [2.9, 10.0, 7.42], [5.89, 6.67, 8.68], [3.75, 10.0, 8.68], [1.61, 11.67, 9.02], [1.6, 8.33, 9.02], [4.82, 11.67, 10.43], [4.81, 8.34, 10.43], [0.44, 10.0, 10.84], [2.77, 6.66, 10.84], [5.98, 10.0, 12.07], [3.66, 6.66, 12.07], [1.61, 8.33, 12.55], [1.61, 11.66, 12.55], [4.82, 8.33, 13.81], [4.82, 11.66, 13.81], [0.44, 6.66, 14.29], [2.77, 10.0, 14.29], [5.98, 6.66, 15.52], [3.66, 10.0, 15.52], [1.61, 11.66, 16.01], [1.61, 8.33, 16.01], [4.82, 11.66, 17.26], [4.82, 8.33, 17.26], [0.44, 10.0, 17.75], [2.77, 6.66, 17.75], [5.98, 10.0, 18.98], [3.66, 6.66, 18.98], [1.61, 8.33, 19.46], [1.61, 11.66, 19.46], [4.82, 8.33, 20.72], [4.82, 11.66, 20.72], [0.44, 6.66, 21.2], [2.77, 10.0, 21.2], [6.0, 6.66, 22.44], [3.62, 9.98, 22.46], [1.59, 11.68, 22.88], [1.54, 8.4, 22.79], [4.63, 11.66, 24.3], [4.91, 8.37, 24.19], [0.34, 10.39, 25.21], [2.76, 6.86, 24.33], [6.06, 10.67, 26.47], [3.58, 6.69, 25.58], [2.35, 8.95, 26.19], [1.12, 12.89, 26.0], [6.01, 2.4, 50.23], [1.16, 4.63, 50.16], [2.69, 6.85, 50.54], [2.67, 4.62, 48.26], [4.27, 2.4, 48.23], [5.84, 4.62, 48.19], [5.88, 2.4, 46.05], [1.07, 4.62, 46.04], [2.65, 2.4, 46.06], [2.67, 4.62, 43.91], [4.28, 2.4, 43.91], [5.87, 4.62, 43.91], [5.88, 6.84, 41.76], [1.07, 4.62, 41.76], [2.66, 2.4, 41.76], [2.67, 4.62, 39.6], [4.28, 6.84, 39.6], [5.87, 4.62, 39.6], [5.88, 2.4, 37.44], [1.07, 4.62, 37.44], [2.66, 6.84, 37.44], [2.67, 4.62, 35.29], [4.28, 2.4, 35.29], [5.87, 4.62, 35.29], [5.89, 2.34, 33.12], [1.08, 4.6, 33.17], [2.66, 2.38, 33.14], [2.68, 4.64, 31.04], [4.27, 2.38, 31.01], [5.84, 4.54, 31.01], [6.08, 2.66, 28.27], [1.12, 4.68, 29.07], [2.69, 2.46, 28.86], [6.01, 6.85, 50.23], [1.16, 9.07, 50.16], [2.69, 11.29, 50.54], [2.67, 9.06, 48.26], [4.27, 6.84, 48.23], [5.84, 9.07, 48.19], [5.88, 6.84, 46.05], [1.07, 9.06, 46.04], [2.65, 6.85, 46.06], [2.67, 9.07, 43.91], [4.28, 6.84, 43.91], [5.87, 9.07, 43.91], [5.88, 11.29, 41.76], [1.07, 9.07, 41.76], [2.66, 6.84, 41.76], [2.67, 9.07, 39.6], [4.28, 11.29, 39.6], [5.87, 9.07, 39.6], [5.88, 6.84, 37.44], [1.07, 9.07, 37.44], [2.66, 11.29, 37.44], [2.67, 9.07, 35.29], [4.28, 6.84, 35.29], [5.87, 9.07, 35.29], [5.9, 6.84, 33.16], [1.08, 9.09, 33.17], [2.65, 6.85, 33.18], [2.68, 9.08, 31.02], [4.33, 6.84, 31.1], [5.83, 9.13, 31.03], [5.99, 6.85, 29.11], [1.13, 9.0, 29.09], [2.74, 6.84, 28.89], [6.01, 11.29, 50.23], [1.16, 0.18, 50.16], [2.69, 2.4, 50.54], [2.67, 0.18, 48.26], [4.27, 11.29, 48.23], [5.84, 0.18, 48.19], [5.88, 11.29, 46.05], [1.07, 0.18, 46.04], [2.65, 11.29, 46.06], [2.67, 0.18, 43.91], [4.28, 11.29, 43.91], [5.87, 0.18, 43.91], [5.88, 2.4, 41.76], [1.07, 0.18, 41.76], [2.66, 11.29, 41.76], [2.67, 0.18, 39.6], [4.28, 2.4, 39.6], [5.87, 0.18, 39.6], [5.88, 11.29, 37.44], [1.07, 0.18, 37.44], [2.66, 2.4, 37.44], [2.67, 0.18, 35.29], [4.28, 11.29, 35.29], [5.87, 0.18, 35.29], [5.88, 11.35, 33.11], [1.03, 0.18, 33.09], [2.66, 11.31, 33.13], [2.65, 0.17, 30.93], [4.26, 11.3, 30.96], [5.81, 0.19, 30.81], [5.99, 10.98, 28.41], [1.17, 0.21, 28.96], [2.68, 11.27, 28.75]], "relaxed_positions_A": [[4.82, 1.67, 7.06], [4.81, 5.01, 7.06], [0.31, 0.0, 7.42], [2.9, 3.34, 7.42], [5.89, 0.0, 8.68], [3.75, 3.33, 8.68], [1.61, 5.01, 9.02], [1.6, 1.67, 9.02], [4.82, 5.0, 10.43], [4.81, 1.67, 10.43], [0.44, 3.33, 10.84], [2.77, 13.33, 10.84], [5.98, 3.33, 12.07], [3.66, 0.0, 12.07], [1.61, 1.67, 12.55], [1.61, 5.0, 12.55], [4.82, 1.67, 13.81], [4.82, 5.0, 13.81], [0.44, 0.0, 14.29], [2.77, 3.33, 14.29], [5.98, 0.0, 15.52], [3.66, 3.33, 15.52], [1.61, 5.0, 16.01], [1.61, 1.67, 16.01], [4.82, 5.0, 17.26], [4.82, 1.67, 17.26], [0.44, 3.33, 17.75], [2.77, 0.0, 17.75], [5.98, 3.33, 18.98], [3.66, 0.0, 18.98], [1.61, 1.67, 19.46], [1.61, 5.0, 19.46], [4.82, 1.67, 20.72], [4.82, 5.0, 20.72], [0.44, 0.0, 21.2], [2.77, 3.33, 21.2], [5.98, 13.31, 22.41], [3.62, 3.38, 22.45], [1.55, 5.01, 22.86], [1.49, 1.76, 22.75], [4.72, 5.06, 24.18], [5.02, 1.59, 24.13], [0.29, 3.38, 24.98], [2.81, 0.29, 24.2], [6.38, 2.78, 26.29], [3.51, 0.18, 25.52], [2.61, 2.49, 25.68], [1.34, 5.52, 26.13], [4.82, 8.34, 7.06], [4.81, 11.67, 7.06], [0.31, 6.67, 7.42], [2.9, 10.0, 7.42], [5.89, 6.67, 8.68], [3.75, 10.0, 8.68], [1.61, 11.67, 9.02], [1.6, 8.33, 9.02], [4.82, 11.67, 10.43], [4.81, 8.34, 10.43], [0.44, 10.0, 10.84], [2.77, 6.66, 10.84], [5.98, 10.0, 12.07], [3.66, 6.66, 12.07], [1.61, 8.33, 12.55], [1.61, 11.66, 12.55], [4.82, 8.33, 13.81], [4.82, 11.66, 13.81], [0.44, 6.66, 14.29], [2.77, 10.0, 14.29], [5.98, 6.66, 15.52], [3.66, 10.0, 15.52], [1.61, 11.66, 16.01], [1.61, 8.33, 16.01], [4.82, 11.66, 17.26], [4.82, 8.33, 17.26], [0.44, 10.0, 17.75], [2.77, 6.66, 17.75], [5.98, 10.0, 18.98], [3.66, 6.66, 18.98], [1.61, 8.33, 19.46], [1.61, 11.66, 19.46], [4.82, 8.33, 20.72], [4.82, 11.66, 20.72], [0.44, 6.66, 21.2], [2.77, 10.0, 21.2], [5.98, 6.67, 22.43], [3.63, 9.99, 22.45], [1.56, 11.68, 22.93], [1.51, 8.43, 22.82], [4.59, 11.64, 24.38], [4.91, 8.39, 24.28], [0.36, 10.45, 25.15], [2.73, 6.86, 24.29], [6.19, 10.66, 26.48], [3.5, 6.72, 25.57], [2.25, 8.94, 26.21], [1.12, 12.92, 26.02], [6.02, 2.38, 50.21], [1.16, 4.6, 50.14], [2.69, 6.82, 50.51], [2.67, 4.6, 48.24], [4.27, 2.38, 48.2], [5.84, 4.6, 48.16], [5.88, 2.38, 46.02], [1.07, 4.6, 46.02], [2.65, 2.38, 46.04], [2.67, 4.6, 43.89], [4.28, 2.38, 43.89], [5.87, 4.6, 43.89], [5.88, 6.82, 41.73], [1.07, 4.6, 41.73], [2.66, 2.38, 41.73], [2.67, 4.6, 39.58], [4.28, 6.82, 39.57], [5.87, 4.6, 39.58], [5.88, 2.38, 37.42], [1.07, 4.6, 37.42], [2.66, 6.82, 37.42], [2.67, 4.6, 35.26], [4.28, 2.38, 35.26], [5.87, 4.6, 35.26], [5.9, 2.33, 33.1], [1.07, 4.59, 33.14], [2.66, 2.36, 33.12], [2.72, 4.61, 31.03], [4.31, 2.36, 31.01], [5.85, 4.49, 30.98], [6.17, 2.53, 28.29], [1.16, 4.63, 29.06], [2.78, 2.41, 28.84], [6.02, 6.82, 50.21], [1.16, 9.05, 50.14], [2.69, 11.27, 50.51], [2.67, 9.04, 48.24], [4.27, 6.82, 48.2], [5.84, 9.04, 48.16], [5.88, 6.82, 46.02], [1.07, 9.04, 46.02], [2.65, 6.82, 46.04], [2.67, 9.04, 43.89], [4.28, 6.82, 43.89], [5.87, 9.04, 43.89], [5.88, 11.27, 41.73], [1.07, 9.04, 41.73], [2.66, 6.82, 41.73], [2.67, 9.04, 39.58], [4.28, 11.26, 39.57], [5.87, 9.04, 39.58], [5.88, 6.82, 37.42], [1.07, 9.04, 37.42], [2.66, 11.26, 37.42], [2.67, 9.04, 35.26], [4.28, 6.82, 35.26], [5.87, 9.04, 35.26], [5.92, 6.82, 33.12], [1.07, 9.06, 33.14], [2.66, 6.83, 33.14], [2.71, 9.06, 30.99], [4.38, 6.82, 31.06], [5.84, 9.13, 31.0], [6.05, 6.82, 29.14], [1.15, 8.99, 29.08], [2.81, 6.81, 28.84], [6.02, 11.27, 50.21], [1.16, 0.16, 50.14], [2.69, 2.38, 50.51], [2.67, 0.16, 48.24], [4.27, 11.26, 48.2], [5.84, 0.16, 48.16], [5.88, 11.26, 46.02], [1.07, 0.16, 46.02], [2.65, 11.27, 46.04], [2.67, 0.16, 43.89], [4.28, 11.26, 43.89], [5.87, 0.16, 43.89], [5.88, 2.38, 41.73], [1.07, 0.16, 41.73], [2.66, 11.26, 41.73], [2.67, 0.16, 39.58], [4.28, 2.38, 39.57], [5.87, 0.16, 39.58], [5.88, 11.27, 37.42], [1.07, 0.16, 37.42], [2.66, 2.38, 37.42], [2.67, 0.16, 35.26], [4.28, 11.26, 35.26], [5.87, 0.16, 35.26], [5.89, 11.32, 33.09], [1.05, 0.15, 33.09], [2.67, 11.28, 33.11], [2.68, 0.14, 30.92], [4.3, 11.28, 30.95], [5.83, 0.16, 30.8], [6.04, 11.04, 28.44], [1.16, 0.18, 28.92], [2.73, 11.26, 28.73]], "largest_force_eV_per_A": 0.03}, "notes_on_the_results": {"warnings": ["The slab of KO carries a field, by which its levels are put 0.31 eV lower at the interface than in its middle. The values are less sure for that.", "The joined cell has rearranged, moving an atom of K in KO by 1.5 Å, and another search could end elsewhere."]}, "run_times": ["structure search with the learned potential PET-MAD and D3 (195 atoms): 571 s on 16 vCPUs (AMD EPYC).", "r²SCAN+rVV10 potentials and edges of a bulk crystal in our DFT code, 2 runs (3 to 8 atoms): 4 to 10 s each on 16 vCPUs (AMD EPYC).", "HSE06 band edges of a bulk crystal in our DFT code, 2 runs (3 to 8 atoms): 7 s each on 16 vCPUs (AMD EPYC).", "r²SCAN+rVV10 relaxation of a slab in our DFT code (195 atoms): 4,265 s on 16 vCPUs (AMD EPYC).", "r²SCAN+rVV10 single point of a slab in our DFT code (195 atoms): 4,328 s on 16 vCPUs (Intel Xeon).", "r²SCAN+rVV10 relaxation of a slab in our DFT code, 2 runs (96 to 99 atoms): 131 to 338 s each on 16 vCPUs (Intel Xeon).", "r²SCAN+rVV10 single point of a slab in our DFT code, 2 runs (96 to 99 atoms): 52 to 125 s each on 16 vCPUs (AMD EPYC)."]}